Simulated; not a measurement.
{"material": "amorphous As₅₉S₄₁", "family": "chalcogenide glasses", "design": {"Ge": 0, "As": 59, "Sb": 0, "Si": 0, "Ga": 0, "chalcogens": {"S": 100}}, "nominal_atomic_percent": {"As": 59, "S": 41.0}, "method": "One small cell of this glass, which a learned potential quenched from the melt. r²SCAN-D3 in the DFT code relaxed the atoms without spin, in a cell whose volume the potential had set, and HSE06 was run on the result. A gap lies between a cell's highest filled and lowest empty levels at Γ. The gap without tail states leaves about four orbitals per hundred atoms out of each band. The formation energy is from the elements' crystals, with no correction. The quench is many orders of magnitude faster than any real melt's, and the glass has no hydrogen or pores, so a deposited film may be denser or lighter. This composition may crystallise or unmix when it is really melted. In tests r²SCAN-D3 lowered the potential's resting cells by 20 to 75 meV/atom, so the potential's structures are approximate.", "check_against_measurements": "None of these values has been checked against measurements.", "atoms_in_the_cell": {"As": 46, "S": 32}, "shows_crystalline_order": false, "formation_energy_ev_per_atom": -0.003, "r2scan_gap_ev": 1.363, "r2scan_gap_without_tail_states_ev": 1.801, "hse06_gap_ev": 1.834, "hse06_gap_without_tail_states_ev": 2.31, "relaxation": {"converged": true, "steps": 45, "energy_change_ev": -2.21, "largest_force_left_ev_per_angstrom": 0.042}, "structure_from_the_learned_potential": {"cubic_cell_side_angstrom": 12.91, "positions_angstrom": {"As": [[4.683, 1.904, 7.443], [10.621, 9.032, 0.574], [5.295, 7.114, 1.494], [0.997, 6.331, 0.539], [7.515, 10.789, 11.06], [9.744, 11.389, 0.898], [8.707, 8.5, 9.169], [4.117, 7.413, 12.26], [9.298, 6.529, 10.657], [3.078, 0.42, 2.464], [12.168, 4.205, 3.12], [11.376, 1.544, 0.862], [11.542, 12.758, 8.033], [4.516, 11.175, 7.49], [2.884, 2.475, 5.702], [5.0, 12.827, 12.446], [8.325, 2.829, 2.484], [11.448, 10.188, 5.469], [2.149, 9.412, 2.226], [9.607, 3.273, 0.374], [7.506, 10.313, 0.659], [3.734, 5.251, 2.109], [2.664, 8.098, 7.558], [12.768, 12.339, 11.409], [6.119, 2.888, 12.48], [10.17, 0.521, 10.083], [0.46, 1.843, 10.899], [8.808, 5.194, 3.16], [10.612, 5.257, 1.453], [8.082, 0.118, 6.149], [9.475, 9.27, 4.147], [1.363, 11.73, 1.52], [3.045, 5.204, 12.607], [1.965, 8.536, 12.847], [4.595, 9.184, 2.692], [8.187, 5.652, 7.414], [6.599, 7.541, 5.057], [6.029, 1.018, 5.13], [9.281, 11.612, 3.327], [12.085, 7.783, 8.599], [4.969, 11.728, 5.026], [2.486, 4.603, 7.834], [8.064, 1.556, 9.183], [9.03, 2.288, 7.011], [12.764, 6.213, 6.739], [10.464, 4.586, 4.882]], "S": [[7.345, 3.708, 6.491], [6.249, 6.803, 7.171], [8.443, 8.261, 0.743], [1.28, 7.886, 9.415], [4.99, 12.345, 1.788], [3.614, 0.172, 8.359], [4.116, 3.526, 9.015], [6.211, 3.295, 1.821], [11.608, 2.03, 3.058], [2.856, 12.385, 4.522], [0.352, 2.582, 0.143], [10.382, 10.914, 7.336], [11.017, 6.719, 5.377], [7.958, 5.028, 9.592], [11.283, 2.486, 10.225], [7.583, 9.521, 5.576], [1.798, 6.31, 2.679], [7.339, 12.519, 8.251], [2.458, 10.311, 7.129], [4.422, 8.184, 4.718], [11.342, 12.041, 4.186], [1.963, 11.844, 12.252], [6.681, 8.895, 10.125], [1.213, 2.81, 7.192], [7.095, 0.841, 12.386], [1.259, 7.674, 5.82], [11.522, 8.543, 2.482], [9.621, 10.086, 10.527], [3.461, 4.661, 5.768], [4.047, 1.97, 12.447], [11.316, 5.989, 9.759], [0.187, 11.664, 9.295]]}}, "structure_relaxed_by_dft": {"cubic_cell_side_angstrom": 12.91, "positions_angstrom": {"As": [[4.185, 1.313, 6.901], [10.674, 8.948, 0.565], [5.208, 8.202, 0.713], [1.359, 6.149, 0.301], [7.479, 10.747, 11.108], [9.878, 11.321, 0.723], [8.462, 8.445, 9.153], [3.525, 8.696, 11.928], [8.849, 6.445, 10.643], [2.777, 0.286, 2.596], [12.36, 4.957, 2.829], [11.722, 1.688, 1.317], [11.777, 12.553, 8.062], [4.069, 10.787, 7.74], [2.336, 2.497, 5.628], [4.838, 0.368, 12.514], [8.748, 2.853, 2.967], [11.624, 10.527, 5.272], [1.934, 9.348, 2.502], [9.742, 3.063, 0.655], [7.59, 10.263, 0.671], [4.636, 5.794, 0.909], [2.454, 7.975, 8.062], [12.715, 12.279, 11.618], [6.473, 3.017, 0.336], [10.281, 0.464, 9.917], [0.472, 1.724, 10.998], [8.874, 5.332, 3.144], [10.489, 5.339, 1.224], [7.976, 12.856, 6.101], [9.738, 9.383, 4.051], [1.155, 11.583, 1.697], [3.368, 6.18, 11.668], [1.367, 8.652, 0.239], [4.439, 9.387, 2.742], [8.047, 5.526, 7.151], [6.562, 7.783, 5.017], [5.741, 0.433, 5.159], [9.331, 11.663, 3.095], [11.814, 7.794, 8.998], [4.84, 11.039, 5.342], [3.475, 4.552, 7.609], [8.212, 1.487, 9.004], [9.097, 2.126, 6.741], [12.317, 6.073, 7.264], [10.729, 4.99, 4.747]], "S": [[7.482, 3.586, 6.085], [6.022, 6.577, 6.934], [8.499, 8.2, 0.697], [1.006, 7.792, 9.812], [4.702, 12.252, 1.661], [3.322, 12.806, 8.374], [4.906, 2.872, 8.307], [6.52, 2.688, 2.561], [12.224, 2.72, 3.229], [2.577, 12.362, 4.641], [0.467, 2.674, 0.126], [10.49, 10.89, 7.219], [10.969, 7.027, 5.725], [7.846, 4.864, 9.309], [11.397, 2.418, 10.088], [6.881, 9.856, 5.849], [2.696, 5.648, 2.067], [7.337, 12.437, 8.246], [2.109, 9.903, 6.982], [4.425, 7.659, 4.273], [11.235, 12.44, 4.083], [1.884, 11.875, 12.452], [6.476, 8.932, 10.137], [1.548, 3.278, 7.586], [7.071, 0.907, 12.52], [1.387, 6.806, 6.453], [11.374, 8.609, 2.668], [9.519, 9.958, 10.483], [3.716, 4.278, 5.37], [4.255, 2.521, 0.094], [11.094, 6.199, 10.452], [0.228, 11.425, 9.552]]}}, "run_times": ["a learned potential's quench at 0.5 K/ps in LAMMPS, 4 melts to a run, 4 runs (400 atoms): 6,745 to 6,798 s each on 4 vCPUs (AMD EPYC).", "a learned potential's quench of 6 small cells in LAMMPS (81 atoms): 228 s on 4 vCPUs (AMD EPYC).", "r²SCAN-D3 relaxation, 6 runs (78 to 81 atoms): 193 to 311 s each on 16 vCPUs (AMD EPYC, Intel Xeon).", "r²SCAN-D3 single point, 6 runs (78 to 81 atoms): 12 to 17 s each on 16 vCPUs (AMD EPYC, Intel Xeon).", "HSE06 single point, 6 runs (78 to 81 atoms): 32 to 64 s each on 16 vCPUs (AMD EPYC)."]}